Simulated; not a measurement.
{"title": "Ordered monolayers of R–COOH (R = dodecyl) on bare Mo(110)", "method": "Plane-wave PAW DFT in VASP 6.6.1, at 0 K with no vibrations. rev-vdW-DF2 relaxed the structures, and r²SCAN+rVV10, optB88-vdW and BEEF-vdW are single points on those. The three vdW-DFs use VASP's recommended PAW datasets at 500 eV, and r²SCAN+rVV10 harder ones at 600 eV. The single points have real-space projectors, a dipole correction and on a metal a finer mesh of k-points than the relaxations. Smearing is Gaussian, of 0.15 eV on a metal and otherwise 0.03, and energies are extrapolated to none. At each density, rigid molecules with extended chains were packed from random starts, the learned potential PET-MAD-S with D3 relaxed and varied the best of those, and DFT relaxed the lowest few. The free molecule is the lowest of up to four conformers, with its chain extended. A second search on the potential began from the lowest arrangements of the heads and their protons that it had found with ethyl tails.", "known_errors": "This kind of calculation missed our marks against measured monolayers, each of which was compared at its measured density, or else at the one with the lowest energy per molecule. For 33 layers the change of work function was off by 0.5 to 0.6 eV (69 to 87%, by the functional), mostly too negative, which is about as poor as guessing one value. Only 8 of those were measured from a clean face, and there rev-vdW-DF2 was off by 0.4 eV (56%). The tilts of 22 were off by 23° (109%), mostly too large. The thicknesses of 13 were off by 18%, and the densities of 18 by 19%, both mostly too small. The energies are unchecked. A second, harder search of 55 random layers found a packing over 0.1 eV lower for 3 of them, by up to 0.3 eV (16%). It moved their changes of work function, which depend strongly on the packing, by about 0.14 eV (12%) on average, and by up to 1.6 eV. Finer k-points moved 16 layers' energies by at most 0.02 eV (0.3% on average). The layer is a perfect crystal with at most three molecules in its cell, on a flat face. So small a cell can space the heads unevenly, which overstates a layer's crowding. A real layer has disordered chains, domains and pinholes, and may rebuild the face, as thiolates do on Cu, Ag and Au by binding adatoms. The search started from the stated form of the head, with acidic protons free to move, so another form may be lower. No barrier to forming the layer, or to its falling apart, was calculated. The energies leave out the entropy that a gas loses on binding, and any solvent, so they don't by themselves say which density forms. ", "face": {"name": "bare Mo(110)", "made": "The slab was cut from the bulk crystal, with 4 atomic layers. The lowest 2 are held at the bulk's places. It keeps the lattice constants of r²SCAN+rVV10, and was relaxed again in each layer's own cell."}, "molecule": {"formula": "C₁₃H₂₆O₂", "smiles": "OC(=O)CCCCCCCCCCCC", "R": "dodecyl"}, "equation": "R–COOH → RCOO* + ½ H₂", "notation": "* marks what is on the face, and a negative energy is downhill from the clean face and the gas. A tilt is from the face's normal, and the thickness runs from the clean face's highest atom to each molecule's highest, both other than H, and is averaged over the cell's molecules. The change of work function is that of the vacuum level over the face, against that under the slab.", "layers": [{"molecules_per_nm²": 4.77, "area_per_molecule_Å²": 21.0, "molecules_in_the_cell": 1, "k_points": "9×10", "energy_of_the_equation_per_molecule_eV": {"rev-vdW-DF2": -3.24, "r²SCAN+rVV10": -3.42, "optB88-vdW": -3.68, "BEEF-vdW": -2.42}, "energy_per_area_in_rev-vdW-DF2_eV_per_nm²": -15.5, "change_of_work_function_eV": {"rev-vdW-DF2": -0.91, "r²SCAN+rVV10": -0.94, "optB88-vdW": -0.83, "BEEF-vdW": -0.72}, "work_function_of_the_clean_slab_eV": {"rev-vdW-DF2": 4.83, "r²SCAN+rVV10": 4.76, "optB88-vdW": 4.85, "BEEF-vdW": 4.79}, "tilt_of_each_tail_degrees": [35], "thickness_Å": 14.4, "gauche_bonds_within_the_cell's_tails": 0, "each_molecule's_bonds_to_the_face_Å": ["O–Mo 2.13, O–Mo 2.14, O–Mo 2.17, O–Mo 2.22, C–Mo 2.37, C–Mo 2.53"], "packings_relaxed_with_the_potential": 219, "DFT's_other_packings_above_it_eV_per_molecule": [0.11, 0.12], "notes_on_the_results": {"doubts": ["A carboxylate has bent over, and binds through its carbon too, with two single C–O bonds. Its dipole is unlike the upright form's."]}}, {"molecules_per_nm²": 4.09, "area_per_molecule_Å²": 24.5, "molecules_in_the_cell": 2, "k_points": "5×8", "energy_of_the_equation_per_molecule_eV": {"rev-vdW-DF2": -3.25, "r²SCAN+rVV10": -3.41, "optB88-vdW": -3.68, "BEEF-vdW": -2.39}, "energy_per_area_in_rev-vdW-DF2_eV_per_nm²": -13.3, "change_of_work_function_eV": {"rev-vdW-DF2": -0.82, "r²SCAN+rVV10": -0.86, "optB88-vdW": -0.76, "BEEF-vdW": -0.65}, "work_function_of_the_clean_slab_eV": {"rev-vdW-DF2": 4.84, "r²SCAN+rVV10": 4.77, "optB88-vdW": 4.85, "BEEF-vdW": 4.8}, "tilt_of_each_tail_degrees": [45, 48], "thickness_Å": 12.6, "gauche_bonds_within_the_cell's_tails": 0, "each_molecule's_bonds_to_the_face_Å": ["O–Mo 2.13, O–Mo 2.17, O–Mo 2.18, O–Mo 2.27, C–Mo 2.34, C–Mo 2.48", "O–Mo 2.15, O–Mo 2.16, O–Mo 2.18, O–Mo 2.19, C–Mo 2.28, C–Mo 2.63"], "packings_relaxed_with_the_potential": 238, "DFT's_other_packings_above_it_eV_per_molecule": [0.1, 0.13], "notes_on_the_results": {"doubts": ["A carboxylate has bent over, and binds through its carbon too, with two single C–O bonds. Its dipole is unlike the upright form's."]}}, {"molecules_per_nm²": 3.58, "area_per_molecule_Å²": 28.0, "molecules_in_the_cell": 1, "k_points": "8×8", "energy_of_the_equation_per_molecule_eV": {"rev-vdW-DF2": -3.33, "r²SCAN+rVV10": -3.5, "optB88-vdW": -3.74, "BEEF-vdW": -2.58}, "energy_per_area_in_rev-vdW-DF2_eV_per_nm²": -11.9, "change_of_work_function_eV": {"rev-vdW-DF2": -0.93, "r²SCAN+rVV10": -1.0, "optB88-vdW": -0.87, "BEEF-vdW": -0.76}, "work_function_of_the_clean_slab_eV": {"rev-vdW-DF2": 4.86, "r²SCAN+rVV10": 4.76, "optB88-vdW": 4.85, "BEEF-vdW": 4.79}, "tilt_of_each_tail_degrees": [51], "thickness_Å": 11.7, "gauche_bonds_within_the_cell's_tails": 0, "each_molecule's_bonds_to_the_face_Å": ["O–Mo 2.12, O–Mo 2.18, O–Mo 2.18, O–Mo 2.21, C–Mo 2.31, C–Mo 2.49"], "packings_relaxed_with_the_potential": 238, "DFT's_other_packings_above_it_eV_per_molecule": [0.02, 0.02], "notes_on_the_results": {"doubts": ["A carboxylate has bent over, and binds through its carbon too, with two single C–O bonds. Its dipole is unlike the upright form's."]}}], "between_the_densities": {"molecules_per_nm²_with_the_lowest_energy_per_molecule": {"rev-vdW-DF2": 3.58, "r²SCAN+rVV10": 3.58, "optB88-vdW": 3.58, "BEEF-vdW": 3.58}, "one_density_is_within_0.05_eV_of_the_lowest_in_every_method": true, "energy_of_each_added_molecule_eV": {"from 3.58 to 4.09 per nm²": {"rev-vdW-DF2": -2.7, "r²SCAN+rVV10": -2.7, "optB88-vdW": -3.3, "BEEF-vdW": -1.1}, "from 4.09 to 4.77 per nm²": {"rev-vdW-DF2": -3.2, "r²SCAN+rVV10": -3.5, "optB88-vdW": -3.7, "BEEF-vdW": -2.6}}, "note": "An added molecule's energy is a small difference between two layers, which magnifies their errors several times."}, "structure_of_one_layer": {"molecules_per_nm²": 4.77, "cell_Å": [[0.908, 5.134, 0.0], [-3.63, 2.567, 0.0], [0.0, 0.0, 42.0]], "atoms_Å": ["Mo -2.72 3.85 1.00 held", "Mo -1.82 5.13 3.22 held", "Mo -1.81 1.28 5.47", "Mo -0.92 2.58 7.54", "Mo 0.00 3.85 1.00 held", "Mo 0.00 0.00 3.22 held", "Mo -2.74 3.84 5.43", "Mo -1.75 5.12 7.59", "Mo -1.82 1.28 1.00 held", "Mo -0.91 2.57 3.22 held", "Mo 0.01 3.86 5.44", "Mo 0.02 0.03 7.80", "O -1.97 6.32 9.34", "C -0.73 5.78 9.62", "O 0.35 6.60 9.33", "C -0.59 5.13 10.98", "C -1.73 4.23 11.46", "C -1.46 3.79 12.90", "C -2.57 2.95 13.54", "C -2.26 2.57 14.98", "C -3.35 1.72 15.64", "C -3.05 1.37 17.10", "C -4.13 0.52 17.76", "C -3.83 0.19 19.22", "C -4.91 -0.65 19.90", "C -4.61 -0.98 21.36", "C -5.70 -1.82 22.03", "H 0.36 4.59 10.99", "H -0.48 5.98 11.69", "H -2.69 4.77 11.39", "H -1.81 3.36 10.79", "H -1.30 4.69 13.53", "H -0.51 3.23 12.94", "H -2.73 2.04 12.94", "H -3.52 3.51 13.50", "H -1.30 2.03 15.03", "H -2.11 3.49 15.58", "H -3.50 0.79 15.06", "H -4.32 2.26 15.59", "H -2.91 2.30 17.68", "H -2.08 0.84 17.15", "H -5.11 1.05 17.70", "H -4.27 -0.42 17.19", "H -3.69 1.13 19.79", "H -2.86 -0.34 19.28", "H -5.88 -0.13 19.83", "H -5.05 -1.60 19.34", "H -3.64 -1.50 21.42", "H -4.47 -0.03 21.92", "H -5.45 -2.05 23.07", "H -5.85 -2.77 21.49", "H -6.66 -1.28 22.03"]}, "run_times": ["rev-vdW-DF2 relaxation of a molecule in VASP, with the learned potential PET-MAD-S choosing the steps, 2 runs (41 atoms): 335 to 336 s each on 32 vCPUs (AMD EPYC).", "single points of a molecule in VASP, in rev-vdW-DF2, optB88-vdW, BEEF-vdW (41 atoms): 373 s on 32 vCPUs (AMD EPYC).", "single points of a molecule in VASP, in r²SCAN+rVV10 (41 atoms): 443 s on 32 vCPUs (AMD EPYC).", "rev-vdW-DF2 relaxation of a molecule in VASP, with the learned potential PET-MAD-S choosing the steps (2 atoms): 160 s on 8 vCPUs (AMD EPYC).", "single points of a molecule in VASP, in rev-vdW-DF2, optB88-vdW, BEEF-vdW (2 atoms): 206 s on 8 vCPUs (AMD EPYC).", "single points of a molecule in VASP, in r²SCAN+rVV10 (2 atoms): 183 s on 8 vCPUs (AMD EPYC).", "search over packings with the learned potential PET-MAD-S and D3, 12 runs (22 to 56 atoms): 124 to 679 s each on 16 vCPUs (AMD EPYC, Intel Xeon).", "rev-vdW-DF2 relaxation in VASP, with the learned potential PET-MAD-S choosing the steps, 11 runs (52 to 108 atoms): 1,593 to 32,620 s each on 32 vCPUs (AMD EPYC, Intel Xeon).", "rev-vdW-DF2 relaxation in VASP, with the learned potential PET-MAD-S choosing the steps, 8 runs (12 to 28 atoms): 832 to 3,658 s each on 16 vCPUs (AMD EPYC).", "single points in VASP, in rev-vdW-DF2, optB88-vdW, BEEF-vdW, 5 runs (52 to 108 atoms): 2,267 to 7,306 s each on 32 vCPUs (AMD EPYC).", "single points in VASP, in r²SCAN+rVV10, 6 runs (12 to 108 atoms): 1,374 to 8,651 s each on 32 vCPUs (AMD EPYC, Intel Xeon).", "single points in VASP, in rev-vdW-DF2, with spin, 3 runs (52 to 108 atoms): 718 to 1,607 s each on 32 vCPUs (AMD EPYC, Intel Xeon).", "single points in VASP, in rev-vdW-DF2, optB88-vdW, BEEF-vdW, 5 runs (12 to 28 atoms): 2,645 to 6,617 s each on 16 vCPUs (AMD EPYC).", "search over packings with the learned potential PET-MAD-S and D3, 6 runs (48 to 108 atoms): 302 to 1,359 s each on 32 vCPUs (AMD EPYC)."]}